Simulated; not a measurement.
{"series": "Wet etching by F⁻, with 1 further water molecule: Ge(SiH₃)–SiH₃, with H or OH on the centre", "what_changes": "the number of OH groups on the centre", "about": "These values are gathered from the members' own records, and the series may have further members that aren't given here. A pair of members is compared in the methods that have both. The methods disagree on it if two put it in opposite orders, each by more than any stated margin, and it's otherwise too close to tell if one is within that margin. Signs are counted likewise. A percentage is null where the mean size is within the margin. Agreement between methods doesn't show that they're right.", "quantities": [{"quantity": "the free-energy barrier at 25 °C, in kJ/mol, as the largest rise from the separate reactants, their complex or an intermediate", "methods_and_checks": ["Each cluster is a free molecule, whose name gives the bond that breaks after a dash, or as atoms 1 and 2 of its SMILES, and one step's rate isn't a film's etch rate. The functionals' values are def2-TZVPD single points by PySCF 2.15.1, in SMD water unless another continuum is named, on B3LYP-D4's structures, which a learned potential proposed, and with B3LYP-D4's vibrations. Any CCSD(T) is Psi4 1.11's DLPNO, with MP2's correction to the basis limit and ωB97M-V's solvation. The separate reactants are the cluster alone, and the etchant with its waters, each at 1 mol/L but for water, which is pure. Every method's barrier is along the path whose top is the lowest found by ωB97M-V, though it may start from a minimum beside that path, and every method's highest free energy is on that same path, which needn't be the lowest by the other methods. These calculations missed their check against measurements. ωB97M-V's barriers are 13 kJ/mol (17%) off on average for molecules in water, and order 49 of 53 clearly different pairs rightly, but its differences are about as far off as the measured ones are large. Against films' etch rates it's 27 kJ/mol (30%) off for Si, Ge and their compounds, and 44 (54%) too low for metals' oxides. It orders only 24 of 35 clear pairs of films rightly, and wrongly makes nitride faster than silica in dilute HF, and Ge slower than Si in H₂O₂.", "The continuum alone hydrates a small ion too weakly, so with few waters the separate reactants lie too high, by tens of kJ/mol where there are none, and the levels above them are too low. The barrier can still be much higher, with so little water to carry a proton or hydrate the group that leaves."], "members": [{"member": "GeH₂(SiH₃)–SiH₃", "note": "Direct.", "ωB97M-V": 134.0, "PBE0-D3(BJ)": 137.2, "r²SCAN-D4": 130.4, "LC-ωPBE-D3(BJ)": 149.9, "CCSD(T)": 153.7, "ωB97M-V in C-PCM": 128.9}, {"member": "Ge(SiH₃)(OH)₂–SiH₃", "note": "Associative.", "ωB97M-V": 91.9, "PBE0-D3(BJ)": 92.3, "r²SCAN-D4": 87.8, "LC-ωPBE-D3(BJ)": 102.7, "CCSD(T)": 94.6, "ωB97M-V in C-PCM": 86.2}], "agreement": {"margin": 4.0, "all methods": {"on_each_member's_sign": {"agree": 2, "disagree": 0}, "on_each_pair's_order": {"agree": 1, "disagree": 0}}, "PBE0-D3(BJ) against ωB97M-V": {"on_each_member's_sign": {"agree": 2, "disagree": 0}, "on_each_pair's_order": {"agree": 1, "disagree": 0}, "mean_difference": 1.8, "mean_absolute_difference_as_percent_of_the_mean_size": 1.6, "mean_absolute_difference_in_changes_between_members_as_percent_of_their_mean_size": 6.7}, "r²SCAN-D4 against ωB97M-V": {"on_each_member's_sign": {"agree": 2, "disagree": 0}, "on_each_pair's_order": {"agree": 1, "disagree": 0}, "mean_difference": -3.85, "mean_absolute_difference_as_percent_of_the_mean_size": 3.4, "mean_absolute_difference_in_changes_between_members_as_percent_of_their_mean_size": 1.2}, "LC-ωPBE-D3(BJ) against ωB97M-V": {"on_each_member's_sign": {"agree": 2, "disagree": 0}, "on_each_pair's_order": {"agree": 1, "disagree": 0}, "mean_difference": 13.4, "mean_absolute_difference_as_percent_of_the_mean_size": 11.8, "mean_absolute_difference_in_changes_between_members_as_percent_of_their_mean_size": 12.1}, "CCSD(T) against ωB97M-V": {"on_each_member's_sign": {"agree": 2, "disagree": 0}, "on_each_pair's_order": {"agree": 1, "disagree": 0}, "mean_difference": 11.2, "mean_absolute_difference_as_percent_of_the_mean_size": 9.9, "mean_absolute_difference_in_changes_between_members_as_percent_of_their_mean_size": 40.4}, "ωB97M-V in C-PCM against ωB97M-V": {"on_each_member's_sign": {"agree": 2, "disagree": 0}, "on_each_pair's_order": {"agree": 1, "disagree": 0}, "mean_difference": -5.4, "mean_absolute_difference_as_percent_of_the_mean_size": 4.8, "mean_absolute_difference_in_changes_between_members_as_percent_of_their_mean_size": 1.4}}}, {"quantity": "the path's highest free energy above the separate reactants at 25 °C, in kJ/mol", "methods_and_checks": ["Each cluster is a free molecule, whose name gives the bond that breaks after a dash, or as atoms 1 and 2 of its SMILES, and one step's rate isn't a film's etch rate. The functionals' values are def2-TZVPD single points by PySCF 2.15.1, in SMD water unless another continuum is named, on B3LYP-D4's structures, which a learned potential proposed, and with B3LYP-D4's vibrations. Any CCSD(T) is Psi4 1.11's DLPNO, with MP2's correction to the basis limit and ωB97M-V's solvation. The separate reactants are the cluster alone, and the etchant with its waters, each at 1 mol/L but for water, which is pure. Every method's barrier is along the path whose top is the lowest found by ωB97M-V, though it may start from a minimum beside that path, and every method's highest free energy is on that same path, which needn't be the lowest by the other methods. These calculations missed their check against measurements. ωB97M-V's barriers are 13 kJ/mol (17%) off on average for molecules in water, and order 49 of 53 clearly different pairs rightly, but its differences are about as far off as the measured ones are large. Against films' etch rates it's 27 kJ/mol (30%) off for Si, Ge and their compounds, and 44 (54%) too low for metals' oxides. It orders only 24 of 35 clear pairs of films rightly, and wrongly makes nitride faster than silica in dilute HF, and Ge slower than Si in H₂O₂.", "The continuum alone hydrates a small ion too weakly, so with few waters the separate reactants lie too high, by tens of kJ/mol where there are none, and the levels above them are too low. The barrier can still be much higher, with so little water to carry a proton or hydrate the group that leaves."], "members": [{"member": "GeH₂(SiH₃)–SiH₃", "ωB97M-V": 134.0, "PBE0-D3(BJ)": 137.2, "r²SCAN-D4": 130.4, "LC-ωPBE-D3(BJ)": 149.9, "CCSD(T)": 153.7, "ωB97M-V in C-PCM": 128.9}, {"member": "Ge(SiH₃)(OH)₂–SiH₃", "ωB97M-V": 86.9, "PBE0-D3(BJ)": 85.7, "r²SCAN-D4": 75.2, "LC-ωPBE-D3(BJ)": 102.6, "CCSD(T)": 91.8, "ωB97M-V in C-PCM": 79.6}], "agreement": {"margin": 4.0, "all methods": {"on_each_member's_sign": {"agree": 2, "disagree": 0}, "on_each_pair's_order": {"agree": 1, "disagree": 0}}, "PBE0-D3(BJ) against ωB97M-V": {"on_each_member's_sign": {"agree": 2, "disagree": 0}, "on_each_pair's_order": {"agree": 1, "disagree": 0}, "mean_difference": 1.0, "mean_absolute_difference_as_percent_of_the_mean_size": 2.0, "mean_absolute_difference_in_changes_between_members_as_percent_of_their_mean_size": 9.3}, "r²SCAN-D4 against ωB97M-V": {"on_each_member's_sign": {"agree": 2, "disagree": 0}, "on_each_pair's_order": {"agree": 1, "disagree": 0}, "mean_difference": -7.65, "mean_absolute_difference_as_percent_of_the_mean_size": 6.9, "mean_absolute_difference_in_changes_between_members_as_percent_of_their_mean_size": 17.2}, "LC-ωPBE-D3(BJ) against ωB97M-V": {"on_each_member's_sign": {"agree": 2, "disagree": 0}, "on_each_pair's_order": {"agree": 1, "disagree": 0}, "mean_difference": 15.8, "mean_absolute_difference_as_percent_of_the_mean_size": 14.3, "mean_absolute_difference_in_changes_between_members_as_percent_of_their_mean_size": 0.4}, "CCSD(T) against ωB97M-V": {"on_each_member's_sign": {"agree": 2, "disagree": 0}, "on_each_pair's_order": {"agree": 1, "disagree": 0}, "mean_difference": 12.3, "mean_absolute_difference_as_percent_of_the_mean_size": 11.1, "mean_absolute_difference_in_changes_between_members_as_percent_of_their_mean_size": 31.4}, "ωB97M-V in C-PCM against ωB97M-V": {"on_each_member's_sign": {"agree": 2, "disagree": 0}, "on_each_pair's_order": {"agree": 1, "disagree": 0}, "mean_difference": -6.2, "mean_absolute_difference_as_percent_of_the_mean_size": 5.6, "mean_absolute_difference_in_changes_between_members_as_percent_of_their_mean_size": 4.7}}}]}